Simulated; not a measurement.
{"series": "I in conducting carbides, between the sites", "what_changes": "the host", "about": "These values are gathered from the members' own records, and the series may have further members that aren't given here. A pair of members is compared in the methods that have both. The methods disagree on it if two put it in opposite orders, each by more than any stated margin, and it's otherwise too close to tell if one is within that margin. Signs are counted likewise. A percentage is null where the mean size is within the margin. Agreement between methods doesn't show that they're right.", "quantities": [{"quantity": "the static solution energy from the guest's element, in eV", "methods_and_checks": ["The guest's element is taken as I₂ gas, which is not its standard state. Calculated in VASP, in an ideal crystal, at r²SCAN's structures, which began from learned potentials' searches. The other methods are single points. We found no sound measurement for this sort of guest and host, so these values are unchecked."], "members": [{"member": "TiC", "note": "In its lowest form the guest has taken a host atom's site, and pushed that atom out. In the lowest interstitial at least one of the host's atoms has left its own site, which may take a high barrier. The values assume that such an atom stays near, though it may go off altogether and leave the guest with a vacancy. Its own record lists a doubt.", "r²SCAN": 9.75, "r²SCAN+rVV10": 9.63, "PBEsol": 8.85, "RPBE": 9.41}, {"member": "Ti₂AlC", "note": "In its lowest form the guest has taken a host atom's site, and pushed that atom out. In the lowest interstitial at least one of the host's atoms has left its own site, which may take a high barrier. The values assume that such an atom stays near, though it may go off altogether and leave the guest with a vacancy. Its own record lists a doubt.", "r²SCAN": 1.47, "r²SCAN+rVV10": 1.19, "PBEsol": 1.01, "RPBE": 1.86}, {"member": "Mo₂C", "note": "This crystal has empty places, and in the lowest interstitial at least one of its atoms has left its own site, which may take a high barrier. The values assume that such an atom stays near, though it may go off altogether and leave the guest with a vacancy. By the quicker settings, the guest in the undisturbed crystal lies about 1.3 eV higher, and would have a higher solution energy, a stronger binding to vacancies and perhaps a lower barrier, by up to that much. Its own record lists a doubt.", "r²SCAN": 8.92, "r²SCAN+rVV10": 8.72, "PBEsol": 8.48, "RPBE": 9.07}, {"member": "TaC", "note": "In its lowest form the guest has taken a host atom's site, and pushed that atom out. Its own record lists a doubt.", "r²SCAN": 14.22, "r²SCAN+rVV10": 14.06, "PBEsol": 13.79, "RPBE": 14.03}, {"member": "WC", "note": "In its lowest form the guest has taken a host atom's site, and pushed that atom out. Its own record lists a doubt.", "r²SCAN": 14.46, "r²SCAN+rVV10": 14.26, "PBEsol": 13.67, "RPBE": 14.16}], "agreement": {"margin": 0.03, "all methods": {"on_each_member's_sign": {"agree": 5, "disagree": 0}, "on_each_pair's_order": {"agree": 9, "disagree": 1}}, "r²SCAN+rVV10 against r²SCAN": {"on_each_member's_sign": {"agree": 5, "disagree": 0}, "on_each_pair's_order": {"disagree": 0}, "mean_difference": -0.192, "mean_absolute_difference_as_percent_of_the_mean_size": 2.0, "mean_absolute_difference_in_changes_between_members_as_percent_of_their_mean_size": 1.2}, "PBEsol against r²SCAN": {"on_each_member's_sign": {"agree": 5, "disagree": 0}, "on_each_pair's_order": {"agree": 9, "disagree": 1}, "mean_difference": -0.604, "mean_absolute_difference_as_percent_of_the_mean_size": 6.2, "mean_absolute_difference_in_changes_between_members_as_percent_of_their_mean_size": 4.1}, "RPBE against r²SCAN": {"on_each_member's_sign": {"agree": 5, "disagree": 0}, "on_each_pair's_order": {"disagree": 0}, "mean_difference": -0.058, "mean_absolute_difference_as_percent_of_the_mean_size": 2.8, "mean_absolute_difference_in_changes_between_members_as_percent_of_their_mean_size": 6.1}}}, {"quantity": "the static migration barrier in the easiest direction, in eV", "methods_and_checks": ["Calculated in VASP, in an ideal crystal, at r²SCAN's structures, which began from learned potentials' searches. The other methods are single points. We found no sound measurement for this sort of guest and host, so these values are unchecked."], "members": [{"member": "TiC", "note": "In its lowest form the guest has taken a host atom's site, and pushed that atom out. In the lowest interstitial at least one of the host's atoms has left its own site, which may take a high barrier. The values assume that such an atom stays near, though it may go off altogether and leave the guest with a vacancy. With vacancies in equilibrium, r²SCAN has at most about 10^-22 of the guests as interstitials at 400 °C. Its own record lists a doubt.", "r²SCAN": 5.75, "r²SCAN+rVV10": 5.91, "PBEsol": 5.21, "RPBE": 4.95}, {"member": "Ti₂AlC", "note": "In its lowest form the guest has taken a host atom's site, and pushed that atom out. In the lowest interstitial at least one of the host's atoms has left its own site, which may take a high barrier. The values assume that such an atom stays near, though it may go off altogether and leave the guest with a vacancy. With vacancies in equilibrium, r²SCAN has at most about 10^-5 of the guests as interstitials at 400 °C. Its own record lists a doubt.", "r²SCAN": 2.11, "r²SCAN+rVV10": 2.13, "PBEsol": 2.05, "RPBE": 1.98}, {"member": "Mo₂C", "note": "This crystal has empty places, and in the lowest interstitial at least one of its atoms has left its own site, which may take a high barrier. The values assume that such an atom stays near, though it may go off altogether and leave the guest with a vacancy. By the quicker settings, the guest in the undisturbed crystal lies about 1.3 eV higher, and would have a higher solution energy, a stronger binding to vacancies and perhaps a lower barrier, by up to that much. With vacancies in equilibrium, r²SCAN has at most about 10^-26 of the guests as interstitials at 400 °C. Its own record lists a doubt.", "r²SCAN": 1.31, "r²SCAN+rVV10": 1.33, "PBEsol": 1.27, "RPBE": 1.2}, {"member": "TaC", "note": "In its lowest form the guest has taken a host atom's site, and pushed that atom out. With vacancies in equilibrium, r²SCAN has at most about 10^-35 of the guests as interstitials at 400 °C. Its own record lists a doubt.", "r²SCAN": 5.31, "r²SCAN+rVV10": 5.34, "PBEsol": 5.28, "RPBE": 5.03}, {"member": "WC", "note": "In its lowest form the guest has taken a host atom's site, and pushed that atom out. With vacancies in equilibrium, r²SCAN has at most about 10^-37 of the guests as interstitials at 400 °C. Its own record lists a doubt.", "r²SCAN": 5.9, "r²SCAN+rVV10": 5.94, "PBEsol": 5.78, "RPBE": 5.51}], "agreement": {"margin": 0.03, "all methods": {"on_each_member's_sign": {"agree": 5, "disagree": 0}, "on_each_pair's_order": {"agree": 8, "disagree": 1, "too_close_to_tell": 1}}, "r²SCAN+rVV10 against r²SCAN": {"on_each_member's_sign": {"agree": 5, "disagree": 0}, "on_each_pair's_order": {"agree": 9, "disagree": 0, "too_close_to_tell": 1}, "mean_difference": 0.054, "mean_absolute_difference_as_percent_of_the_mean_size": 1.3, "mean_absolute_difference_in_changes_between_members_as_percent_of_their_mean_size": 2.3}, "PBEsol against r²SCAN": {"on_each_member's_sign": {"agree": 5, "disagree": 0}, "on_each_pair's_order": {"agree": 9, "disagree": 1}, "mean_difference": -0.158, "mean_absolute_difference_as_percent_of_the_mean_size": 3.9, "mean_absolute_difference_in_changes_between_members_as_percent_of_their_mean_size": 8.6}, "RPBE against r²SCAN": {"on_each_member's_sign": {"agree": 5, "disagree": 0}, "on_each_pair's_order": {"agree": 9, "disagree": 1}, "mean_difference": -0.342, "mean_absolute_difference_as_percent_of_the_mean_size": 8.4, "mean_absolute_difference_in_changes_between_members_as_percent_of_their_mean_size": 12.8}}}, {"quantity": "log₁₀ of a lone interstitial's diffusivity in m²/s, in the fastest direction at 400 °C, by transition-state theory with the guest's own vibrations", "methods_and_checks": ["Calculated in VASP, in an ideal crystal, at r²SCAN's structures, which began from learned potentials' searches. The other methods are single points. We found no sound measurement for this sort of guest and host, so these values are unchecked."], "members": [{"member": "TiC", "note": "In its lowest form the guest has taken a host atom's site, and pushed that atom out. In the lowest interstitial at least one of the host's atoms has left its own site, which may take a high barrier. The values assume that such an atom stays near, though it may go off altogether and leave the guest with a vacancy. With vacancies in equilibrium, r²SCAN has at most about 10^-22 of the guests as interstitials at 400 °C. Its own record lists a doubt.", "r²SCAN+rVV10": -50.9, "PBEsol": -45.9, "RPBE": -43.7}, {"member": "Ti₂AlC", "note": "In its lowest form the guest has taken a host atom's site, and pushed that atom out. In the lowest interstitial at least one of the host's atoms has left its own site, which may take a high barrier. The values assume that such an atom stays near, though it may go off altogether and leave the guest with a vacancy. With vacancies in equilibrium, r²SCAN has at most about 10^-5 of the guests as interstitials at 400 °C. Its own record lists a doubt.", "r²SCAN": -22.3, "r²SCAN+rVV10": -22.5, "PBEsol": -21.9, "RPBE": -21.4}, {"member": "Mo₂C", "note": "This crystal has empty places, and in the lowest interstitial at least one of its atoms has left its own site, which may take a high barrier. The values assume that such an atom stays near, though it may go off altogether and leave the guest with a vacancy. By the quicker settings, the guest in the undisturbed crystal lies about 1.3 eV higher, and would have a higher solution energy, a stronger binding to vacancies and perhaps a lower barrier, by up to that much. With vacancies in equilibrium, r²SCAN has at most about 10^-26 of the guests as interstitials at 400 °C. Its own record lists a doubt.", "r²SCAN": -17.0, "r²SCAN+rVV10": -17.1, "PBEsol": -16.7, "RPBE": -16.1}, {"member": "TaC", "note": "In its lowest form the guest has taken a host atom's site, and pushed that atom out. With vacancies in equilibrium, r²SCAN has at most about 10^-35 of the guests as interstitials at 400 °C. Its own record lists a doubt.", "r²SCAN": -46.8, "r²SCAN+rVV10": -47.0, "PBEsol": -46.5, "RPBE": -44.7}, {"member": "WC", "note": "In its lowest form the guest has taken a host atom's site, and pushed that atom out. With vacancies in equilibrium, r²SCAN has at most about 10^-37 of the guests as interstitials at 400 °C. Its own record lists a doubt.", "r²SCAN": -51.0, "r²SCAN+rVV10": -51.3, "PBEsol": -50.1, "RPBE": -48.1}]}]}